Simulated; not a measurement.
{"formula": "RbAgCdTe2", "space_group": "I-4m2", "property": "effective masses", "method": {"name": "r²SCAN+rVV10 without spin–orbit coupling or phonons, as the bare bands' conductivity masses, averaged over each edge's carriers at 300 K", "program": "The DFT code and BoltzTraP2 26.3.1", "known_error": "In our tests against HSE06 with spin–orbit coupling, r²SCAN's mean masses were 8% off for the electrons of 12 semiconductors and 13% off for the holes of nine, which were mostly too light."}, "notes": ["A carrier's mass is the harmonic mean over directions.", "The distance to the next band is the least at one k-point, among the states within 0.1 eV of the edge.", "Spin–orbit coupling on its heavy atoms can change the masses markedly.", "Coordinates of k are in the reciprocal axes of the conventional cell.", "The remaining notes are on the crystal's structure and ground state.", "r²SCAN+rVV10 puts Cu's and Ag's filled d levels too high, so such a compound's gap is typically 0.6 to 1.1 eV too narrow, and can close.", "With spin–orbit coupling a gap in r²SCAN+rVV10 is usually too narrow, so it needn't be nearer the real one than the gap without."], "structure": {"cell": {"a": 4.521, "c": 15.458}, "sites": [["Rb", "2a", 0, 0, 0], ["Ag", "2c", 0, 0.5, 0.25], ["Cd", "2d", 0, 0.5, 0.75], ["Te", "4e", 0, 0, 0.3667]], "relaxed_in": "r²SCAN+rVV10", "starting_structure": "a guess, made by putting other elements into another crystal's structure, and relaxing or resizing it with learned potentials"}, "values": {"electron_mass_mₑ": 0.18, "electron_masses_by_direction_mₑ": {"in the ab plane": 0.2, "along c": 0.16}, "electron_density_of_states_mass_mₑ": 0.18, "effective_density_of_conduction_states_at_300_K_per_cm3": 1.9e+18, "conduction_bottom_at": "Γ", "distance_to_the_next_conduction_band_eV": 1.3, "hole_mass_mₑ": 1.0, "hole_masses_by_direction_mₑ": {"in the ab plane": 0.77, "along c": 3.1}, "hole_density_of_states_mass_mₑ": 4.7, "effective_density_of_valence_states_at_300_K_per_cm3": 2.6e+20, "valence_top_at": "near k = (0.15, 0, 1)", "distance_to_the_next_valence_band_eV": 0.0}, "ground_state": {"method": "r²SCAN+rVV10", "program": "dft", "energy_above_hull_meV_per_atom": 0, "magnetic_order": "none"}, "run_times": {"this_property": ["r²SCAN+rVV10 single point with band energies, 3 runs (5 atoms, 75 k-points): from 4 s (bands at 1 k-point) to 12 s (bands at 167 k-points) on 4 vCPUs, summing to 26 s.", "r²SCAN+rVV10 single point with band energies, 4 runs (5 atoms, 75 k-points): from 7 s (bands at 251 k-points) to 13 s (bands at 320 k-points) on 16 vCPUs (AMD EPYC), summing to 36 s.", "BoltzTraP2, band interpolation and Boltzmann transport (5 atoms, 4 bands, 637 irreducible k-points): 25 s on 4 vCPUs (AMD EPYC).", "Together these used 13 vCPU-minutes."]}}